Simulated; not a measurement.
{"series": "The ideal strength of C40 crystals in shear on (0 0 0 1) along [-1 2 -1 0]", "what_changes": "the crystal", "about": "These values are gathered from the members' own records, and the series may have further members that aren't given here. A pair of members is compared in the methods that have both. The methods disagree on it if two put it in opposite orders, each by more than any stated margin, and it's otherwise too close to tell if one is within that margin. Signs are counted likewise. A percentage is null where the mean size is within the margin. Agreement between methods doesn't show that they're right.", "quantities": [{"quantity": "the peak stress, in GPa", "methods_and_checks": [{"for": ["C40 TiSi2", "C40 VSi2", "C40 NbSi2", "C40 MoSi2", "C40 TaSi2"], "about": "The ideal strength is the first peak of the true stress against the engineering strain, along a path that keeps the cell's periodicity and the symmetry that the load leaves. It is an upper bound for a crystal with no defects, and real ones usually fail far below it. Each functional followed its own path in VASP 6.6.1 (a patched build). On the cases calculated so far, the main method missed its check against published measurements, most of them taken from abstracts or at second hand: a crystal's lowest limit in shear differed from the stress at an indenter's first pop-in by 38% (1.9 GPa) at the median of 22 crystals, and was the higher in 12, and the order was right in 83% of the pairs whose measurements differ by over 30%."}, {"for": ["C40 CrSi2"], "about": "The ideal strength is the first peak of the true stress against the engineering strain, along a path that keeps the cell's periodicity and the symmetry that the load leaves. It is an upper bound for a crystal with no defects, and real ones usually fail far below it. Each functional followed its own path in VASP 6.6.1 (a patched build), but any value of HSE06's is an estimate from a single point. On the cases calculated so far, the main method missed its check against published measurements, most of them taken from abstracts or at second hand: a crystal's lowest limit in shear differed from the stress at an indenter's first pop-in by 38% (1.9 GPa) at the median of 22 crystals, and was the higher in 12, and the order was right in 83% of the pairs whose measurements differ by over 30%."}], "members": [{"member": "C40 TiSi2", "note": "In r²SCAN the path becomes unstable at about 26.6% strain and 17.4 GPa, which is 99% of its highest stress, by a long elastic wave that runs along about (0, -1, 0) in x, y and z and moves the atoms along (0.6, 0, 0.8). Beyond that the crystal would leave this path. It may fail there, or turn into a less symmetric form that carries more, which wasn't followed.", "r2SCAN": 17.5, "PBEsol": 17.1, "RPBE": 15.1}, {"member": "C40 VSi2", "r2SCAN": 23.9, "PBEsol": 22.9, "RPBE": 21.2}, {"member": "C40 CrSi2", "r2SCAN": 26.7, "PBEsol": 23.4, "RPBE": 21.8, "HSE06": 33.4}, {"member": "C40 NbSi2", "r2SCAN": 23.2, "PBEsol": 22.0, "RPBE": 20.6}, {"member": "C40 MoSi2", "note": "This crystal was treated as a metal, though r²SCAN gives it a gap of about 0.2 eV, so no hybrid was run.", "r2SCAN": 26.8, "PBEsol": 24.3, "RPBE": 23.2}, {"member": "C40 TaSi2", "r2SCAN": 22.6, "PBEsol": 20.9, "RPBE": 19.4}], "agreement": {"margin": 0.2, "all methods": {"on_each_member's_sign": {"agree": 6, "disagree": 0}, "on_each_pair's_order": {"agree": 14, "disagree": 0, "too_close_to_tell": 1}}, "PBEsol against r2SCAN": {"on_each_member's_sign": {"agree": 6, "disagree": 0}, "on_each_pair's_order": {"agree": 14, "disagree": 0, "too_close_to_tell": 1}, "mean_difference": -1.68, "mean_absolute_difference_as_percent_of_the_mean_size": 7.2, "mean_absolute_difference_in_changes_between_members_as_percent_of_their_mean_size": 32.8}, "RPBE against r2SCAN": {"on_each_member's_sign": {"agree": 6, "disagree": 0}, "on_each_pair's_order": {"agree": 14, "disagree": 0, "too_close_to_tell": 1}, "mean_difference": -3.23, "mean_absolute_difference_as_percent_of_the_mean_size": 13.8, "mean_absolute_difference_in_changes_between_members_as_percent_of_their_mean_size": 26.9}}}, {"quantity": "the strain at the peak, in per cent", "methods_and_checks": [{"for": ["C40 TiSi2", "C40 VSi2", "C40 NbSi2", "C40 MoSi2", "C40 TaSi2"], "about": "The ideal strength is the first peak of the true stress against the engineering strain, along a path that keeps the cell's periodicity and the symmetry that the load leaves. It is an upper bound for a crystal with no defects, and real ones usually fail far below it. Each functional followed its own path in VASP 6.6.1 (a patched build). On the cases calculated so far, the main method missed its check against published measurements, most of them taken from abstracts or at second hand: a crystal's lowest limit in shear differed from the stress at an indenter's first pop-in by 38% (1.9 GPa) at the median of 22 crystals, and was the higher in 12, and the order was right in 83% of the pairs whose measurements differ by over 30%."}, {"for": ["C40 CrSi2"], "about": "The ideal strength is the first peak of the true stress against the engineering strain, along a path that keeps the cell's periodicity and the symmetry that the load leaves. It is an upper bound for a crystal with no defects, and real ones usually fail far below it. Each functional followed its own path in VASP 6.6.1 (a patched build), but any value of HSE06's is an estimate from a single point. On the cases calculated so far, the main method missed its check against published measurements, most of them taken from abstracts or at second hand: a crystal's lowest limit in shear differed from the stress at an indenter's first pop-in by 38% (1.9 GPa) at the median of 22 crystals, and was the higher in 12, and the order was right in 83% of the pairs whose measurements differ by over 30%."}], "members": [{"member": "C40 TiSi2", "note": "In r²SCAN the path becomes unstable at about 26.6% strain and 17.4 GPa, which is 99% of its highest stress, by a long elastic wave that runs along about (0, -1, 0) in x, y and z and moves the atoms along (0.6, 0, 0.8). Beyond that the crystal would leave this path. It may fail there, or turn into a less symmetric form that carries more, which wasn't followed.", "r2SCAN": 27.0, "PBEsol": 28.0, "RPBE": 26.7}, {"member": "C40 VSi2", "r2SCAN": 20.1, "PBEsol": 20.0, "RPBE": 20.0}, {"member": "C40 CrSi2", "r2SCAN": 19.2, "PBEsol": 17.5, "RPBE": 17.5}, {"member": "C40 NbSi2", "r2SCAN": 21.0, "PBEsol": 21.0, "RPBE": 21.0}, {"member": "C40 MoSi2", "note": "This crystal was treated as a metal, though r²SCAN gives it a gap of about 0.2 eV, so no hybrid was run.", "r2SCAN": 21.0, "PBEsol": 19.2, "RPBE": 20.1}, {"member": "C40 TaSi2", "r2SCAN": 20.5, "PBEsol": 19.2, "RPBE": 19.2}], "agreement": {"margin": 2.0, "all methods": {"on_each_member's_sign": {"agree": 6, "disagree": 0}, "on_each_pair's_order": {"agree": 5, "disagree": 0, "too_close_to_tell": 10}}, "PBEsol against r2SCAN": {"on_each_member's_sign": {"agree": 6, "disagree": 0}, "on_each_pair's_order": {"agree": 5, "disagree": 0, "too_close_to_tell": 10}, "mean_difference": -0.65, "mean_absolute_difference_as_percent_of_the_mean_size": 4.6, "mean_absolute_difference_in_changes_between_members_as_percent_of_their_mean_size": 48.1}, "RPBE against r2SCAN": {"on_each_member's_sign": {"agree": 6, "disagree": 0}, "on_each_pair's_order": {"agree": 5, "disagree": 0, "too_close_to_tell": 10}, "mean_difference": -0.717, "mean_absolute_difference_as_percent_of_the_mean_size": 3.3, "mean_absolute_difference_in_changes_between_members_as_percent_of_their_mean_size": 30.1}}}]}